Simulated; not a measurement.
{"property": "segregation of a dopant, solute or vacancy to a planar fault", "host": "NiAl", "host_structure": "B2", "fault": "antiphase boundary on (1 1 2), with a shift of 1/2[1 1 -1]", "guest": "Ge on a site of Al", "series": ["Guests on sites of Al at the antiphase boundary on (1 1 2), with a shift of 1/2[1 1 -1] in B2 NiAl"], "definition": "A segregation energy is that of the cell with the guest at a site, less that with it at the reference, 12.3 Å from the fault's middle. A negative one means that the fault binds the guest.", "method": "r²SCAN in our DFT code, with plane waves and PAW, in a fixed periodic cell of 168 sites, in which the faults lie 25 Å apart and the guest 8.1 Å from its images. The learned potential PET-MAD, which knows no charge, relaxed 15 starts, with the guest or its neighbours pushed off each site. r²SCAN relaxed every atom, from each ideal site, keeping each start's symmetry. The plane waves faded out smoothly about a cutoff of 480 eV, with Gaussian smearing of 0.2 eV, and energies are taken to zero width. It was relaxed on 3×3×1 k-points, and its energy is on 9×7×2. Our DFT code's search for lower electronic states ran on each final structure, on the coarser mesh, and included magnetic ones. PBEsol and RPBE repeated the main sites as single points on r²SCAN's structures, at 360 and 360 eV. The structures were scaled by 0.999 for PBEsol and 1.018 for RPBE, which brings the pure host to that functional's own volume. As one of a random few per cent, r²SCAN's single points were repeated in VASP 6.6.1, at 520 eV and from our DFT code's moments, on the coarser mesh and with our DFT code's change to the finer one added. There is no spin–orbit coupling, and no vibration or temperature. Neighbours are listed out to 3.03 Å, or to 1.22 times the nearest one's distance if that is more.", "known_errors": "These segregation energies haven't been checked against measurements. Wider or longer cells, or denser k-meshes, moved the energies of ten substitutional solutes in nonmagnetic elemental metals by 0.005 eV (5%) on average, and at most by 0.02. Larger cells weren't tried in compounds. A search with three times the starts and no symmetry changed one of 13 cases drawn at random, none of them an interstitial, by over 0.01 eV. That was Ni in TiN, by 0.06, which can leave its site in several directions. A metal's expansion is an estimate, corrected by the finer mesh's stress and a guessed stiffness, and can differ by 0.05 Å from its relaxed structure's.", "segregation_energy_on_the_site_nearest_the_fault's_middle_eV": {"r2SCAN": -0.221, "PBEsol": -0.23, "RPBE": -0.25, "r2SCAN in VASP": -0.224}, "agreement": "The methods agree on the sign. They span 0.029, or 13% of their mean size.", "sites": [{"height_ang": -0.64, "segregation_energy_eV": {"r2SCAN": -0.221, "PBEsol": -0.23, "RPBE": -0.25, "r2SCAN in VASP": -0.224}, "r2SCAN": {"without_the_guest": {"neighbours_ang": "2 Ni at 2.422, 1 Ni at 2.462, 1 Ni at 2.471, 1 Ni at 2.496, 1 Al at 2.655, 2 Al at 2.712, 2 Ni at 2.738, 1 Al at 2.740, 2 Al at 3.000", "bader_charge_e": 1.58}, "neighbours_ang": "2 Ni at 2.389, 1 Ni at 2.435, 1 Ni at 2.451, 1 Ni at 2.462, 1 Al at 2.647, 1 Al at 2.724, 2 Ni at 2.737, 2 Al at 2.744", "move_off_the_site_ang": 0.08, "bader_charge_e": -0.45, "segregation_on_the_coarser_mesh_eV": -0.217}}, {"height_ang": -1.78, "segregation_energy_eV": {"r2SCAN": -0.183, "PBEsol": -0.182, "RPBE": -0.187, "r2SCAN in VASP": -0.183}, "r2SCAN": {"without_the_guest": {"neighbours_ang": "1 Ni at 2.448, 3 Ni at 2.457, 2 Ni at 2.483, 1 Ni at 2.513, 1 Al at 2.655, 2 Al at 2.797, 1 Al at 2.883, 1 Ni at 2.982, 2 Al at 3.000", "bader_charge_e": 1.8}, "neighbours_ang": "1 Ni at 2.405, 2 Ni at 2.416, 1 Ni at 2.424, 2 Ni at 2.454, 1 Ni at 2.480, 1 Al at 2.669, 2 Al at 2.823, 1 Al at 2.889", "move_off_the_site_ang": 0.03, "bader_charge_e": -0.25, "segregation_on_the_coarser_mesh_eV": -0.175}}, {"height_ang": -2.92, "segregation_energy_eV": {"r2SCAN": -0.008}, "r2SCAN": {"without_the_guest": {"neighbours_ang": "1 Ni at 2.468, 4 Ni at 2.478, 2 Ni at 2.495, 1 Ni at 2.602, 1 Al at 2.740, 2 Al at 2.797, 1 Al at 2.849, 2 Al at 2.888", "bader_charge_e": 1.93}, "neighbours_ang": "3 Ni at 2.443, 2 Ni at 2.456, 1 Ni at 2.478, 1 Ni at 2.483, 1 Ni at 2.585, 1 Al at 2.759, 2 Al at 2.820, 1 Al at 2.889, 2 Al at 2.934", "move_off_the_site_ang": 0.02, "bader_charge_e": -0.2, "segregation_on_the_coarser_mesh_eV": -0.003}}, {"height_ang": -11.12, "segregation_energy_eV": {"r2SCAN": -0.002}, "r2SCAN": {"without_the_guest": {"neighbours_ang": "8 Ni at 2.481, 6 Al at 2.863", "bader_charge_e": 1.94}, "neighbours_ang": "8 Ni at 2.454, 6 Al at 2.897", "move_off_the_site_ang": 0.0, "bader_charge_e": -0.14, "segregation_on_the_coarser_mesh_eV": 0.003}}, {"height_ang": -12.29, "role": "the reference", "stands_at_eV": 0.0, "r2SCAN": {"without_the_guest": {"neighbours_ang": "8 Ni at 2.481, 6 Al at 2.863", "bader_charge_e": 1.94}, "neighbours_ang": "8 Ni at 2.455, 6 Al at 2.897", "move_off_the_site_ang": 0.0, "bader_charge_e": -0.14}}], "relaxation_volume_at_the_reference_from_the_cell's_pressure_r2SCAN_ang3": 0.6, "clean_fault_r2SCAN": {"energy_mJ_per_m2": 826, "expansion_along_the_normal_ang": 0.14, "volume_for_each_site_ang3": 11.81}, "perfect_crystal_r2SCAN": {"space_group": "Pm-3m (221)", "unstrained_cell_to_which_the_indices_refer": {"a_ang": 2.864, "b_ang": 2.864, "c_ang": 2.864, "alpha": 90.0, "beta": 90.0, "gamma": 90.0}, "bulk_modulus_at_fixed_shape_and_sites_GPa": 176}, "structures_r2SCAN": {"about": "The atoms are those nearest the guest, in Å from it, with z along the fault's normal.", "cell_ang": [[8.1, 0.0, 0.0], [0.0, 9.921, 0.0], [-2.025, -2.5, 24.695]], "at_a_height_of_-0.64_ang": ["Ge 0.000 0.000 0.000", "Ni 2.020 -0.537 -1.157", "Ni -2.019 -0.537 -1.158", "Ni 0.001 2.430 0.156", "Ni 0.001 1.045 -2.217", "Ni 0.002 -2.459 0.135", "Al 0.001 -0.630 2.571", "Al 0.001 -1.458 -2.301", "Ni -2.039 -1.267 1.312", "Ni 2.041 -1.268 1.313", "Al -2.006 1.218 1.420", "Al 2.008 1.217 1.420", "Al -2.047 1.989 -1.139", "Al 2.049 1.990 -1.139", "Ni 0.000 1.906 2.643", "Al -2.028 -2.997 -1.139", "Al 2.031 -2.997 -1.139", "Al -2.022 0.250 -3.449", "Al 2.024 0.249 -3.449", "Ni 0.000 -3.073 2.596", "Al -4.049 0.072 0.021", "Al 0.001 3.512 -2.272", "Ni -2.020 0.250 3.667", "Ni 2.021 0.250 3.667", "Ni 2.004 3.700 1.290", "Ni -2.003 3.700 1.290", "Al -2.014 -3.750 1.411", "Al 2.015 -3.750 1.411", "Ni 0.001 -3.920 -2.234"], "at_the_reference": ["Ge 0.000 0.000 0.000", "Ni 0.000 0.817 -2.313", "Ni 0.000 2.453 0.000", "Ni 0.000 -2.453 0.000", "Ni 0.000 -0.817 2.313", "Ni -2.005 -0.819 -1.160", "Ni 2.005 0.819 1.160", "Ni -2.006 0.819 1.159", "Ni 2.006 -0.819 -1.159", "Al -2.048 -1.673 1.183", "Al 0.000 -1.673 -2.365", "Al -2.048 1.673 -1.183", "Al 2.048 -1.673 1.183", "Al 0.000 1.673 2.365", "Al 2.048 1.673 -1.183", "Al -2.024 3.305 1.168", "Al -2.024 -3.306 -1.168", "Al 2.024 3.306 1.168", "Al 2.024 -3.305 -1.168", "Al -2.024 -0.002 3.507", "Al 0.000 3.306 -2.338", "Al 2.024 0.002 -3.507", "Al 0.000 -3.306 2.338", "Al -2.025 0.002 -3.507", "Al 2.025 -0.002 3.507", "Al 4.050 0.000 0.000"]}, "run_times": ["r²SCAN relaxation of the perfect crystal, in our DFT code (2 atoms): 16 s on 8 vCPUs (AMD EPYC).", "a search of a boundary's structures on the learned potential PET-MAD (42 atoms): 54 s on 16 vCPUs (AMD EPYC).", "r²SCAN relaxation of a fault, with single points of it and of the perfect crystal, in our DFT code (42 atoms): 952 s on 16 vCPUs (AMD EPYC).", "a search of a guest's sites and forms on the learned potential PET-MAD (168 atoms): 62 s on 16 vCPUs (AMD EPYC).", "r²SCAN runs of the wide cell without a guest, in our DFT code, 2 runs (168 atoms): 746 to 805 s each on 16 vCPUs (AMD EPYC 9755, Intel Xeon 6975P-C).", "r²SCAN relaxation and single point of a guest at one site, in our DFT code, 5 runs (168 atoms): 1,036 to 1,831 s each on 32 vCPUs (AMD EPYC 9755, Intel Xeon).", "PBEsol search for the perfect crystal's volume, in our DFT code (2 atoms): 5 s on 8 vCPUs (AMD EPYC).", "PBEsol single points on r²SCAN's structures, in our DFT code, 3 runs (168 atoms): 848 to 997 s each on 16 vCPUs (Intel Xeon, Intel Xeon Platinum 8488C).", "RPBE search for the perfect crystal's volume, in our DFT code (2 atoms): 7 s on 8 vCPUs (AMD EPYC).", "RPBE single points on r²SCAN's structures, in our DFT code (168 atoms): 675 s on 16 vCPUs (Intel Xeon 6975P-C).", "RPBE single points on r²SCAN's structures, in our DFT code, 2 runs (168 atoms): 27 to 28 s each on one H100."]}